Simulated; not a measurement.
{"property": "ideal strength in uniaxial strain", "host": "TaAl3", "host_structure": "D0₂₂", "load": "uniaxial strain normal to (1 1 0)", "series": ["Ideal strengths of D0₂₂ TaAl3", "The ideal strength of D0₂₂ crystals in uniaxial strain normal to (1 1 0)"], "definition": "The crystal is stretched along z, the normal to (1 1 0), with that plane's lattice held, as in a film on a rigid substrate. Its atoms relax, and its planes may slide. The x axis is along [0 0 1]. The ideal strength is the first peak of the true stress against the engineering strain, along a path that keeps the cell's periodicity and the symmetry that the load leaves. It is an upper bound for a crystal with no defects, and real ones usually fail far below it.", "method": "r²SCAN, PBEsol and RPBE each relaxed the crystal and followed its own path, in VASP 6.6.1 (a patched build), in a cell of 4 atoms with 3,087 k-points and Methfessel–Paxton smearing of 0.2 eV. All values are from plane waves to 600 eV and the PAW datasets Ta_sv_GW and Al. Stresses were corrected for the basis's Pulay stress. An optimiser of ours relaxed whatever the load's symmetry leaves free, until what was left should change the stress by about 1% or 0.02 GPa, though a point, even the peak, can be some 6% high where the crystal is about to give way. A fall of under 2% or 0.12 GPa isn't counted as a peak. The peak is the highest calculated point, so its strain can be off by half a step, and its stress can be about 2% low. The runs had no spin, and at the highest stress a start from parallel moments found no lower state. r²SCAN's path was tested near its highest stress, and further back if it was unstable there. The test took the phonons by finite displacements (Phonopy), at the 8 wavevectors of a supercell of 32 atoms with 128 k-points, and long waves in every direction from the elastic constants under that stress. It misses instabilities at other wavevectors, and any that has healed by that strain. Wavevectors are in the conventional cell's reciprocal vectors. There is no spin–orbit coupling, zero-point motion or temperature.", "known_errors": "Values of this sort haven't been checked against measurements. In a sample of cases, a finer k-mesh with less smearing moved most peaks by under 1%, but several metals' by up to 7%. Where a curve pauses, the mesh can also decide whether that pause counts as the first peak, and so change the value severalfold. Single points in a second code, our DFT code, on the same structures gave most peak stresses within 2%, and all over 1 GPa within 6%. A metal's first slope is less certain than its peak. ", "peak_stress_GPa": {"r2SCAN": 27.6, "PBEsol": 26.0, "RPBE": 23.2}, "agreement": "The methods span 4.4 GPa, or 17% of their mean size.", "strain_at_the_peak_percent": {"r2SCAN": 21.0, "PBEsol": 21.0, "RPBE": 21.0}, "how_the_path_ends": {"r2SCAN, PBEsol and RPBE": "The stress passes through a smooth peak."}, "earlier_instability": "In r²SCAN no tested phonon or long wave is clearly unstable at a strain of 18.0%, where the stress is 99% of its highest.", "peak_stress_over_modulus_under_this_load_r2SCAN": 0.082, "unstrained_crystal": {"space_group": "I4/mmm (139)", "conventional_cell_to_which_the_indices_refer": {"r2SCAN": {"a_ang": 3.833, "c_ang": 8.496}, "PBEsol": {"a_ang": 3.83, "c_ang": 8.503}, "RPBE": {"a_ang": 3.882, "c_ang": 8.61}}, "modulus_under_this_load_from_the_elastic_constants_r2SCAN_GPa": 336, "the_same_from_a_parabola_through_the_path's_first_three_points_r2SCAN_GPa": 334, "structure_r2SCAN": {"cell_ang": [[4.248, -2.71, 0.0], [4.248, 2.71, 0.0], [-4.248, 0.0, 2.71]], "atoms_ang": ["Ta 0.000 0.000 0.000", "Al 4.248 0.000 0.000", "Al 2.124 -1.355 1.355", "Al 2.124 1.355 1.355"]}}, "path_r2SCAN": {"columns": ["strain_percent", "stress_GPa", "energy_meV_per_atom", "volume_change_percent", "the_Ta–Al_bond_that_stretches_most_ang"], "rows": ["0.0 | 0.02 | 0.0 | 0.0 | 2.71", "1.2 | 3.83 | 2.3 | 1.2 | 2.743", "3.0 | 8.8 | 13.5 | 3.0 | 2.792", "6.0 | 15.4 | 49.3 | 6.0 | 2.873", "9.0 | 20.2 | 101.7 | 9.0 | 2.954", "12.0 | 23.6 | 165.9 | 12.0 | 3.036", "15.0 | 25.8 | 238.4 | 15.0 | 3.117", "18.0 | 27.2 | 316.2 | 18.0 | 3.198", "21.0 | 27.6 | 396.5 | 21.0 | 3.279", "24.0 | 27.2 | 476.7 | 24.0 | 3.361", "27.0 | 26.4 | 555.1 | 27.0 | 3.442"]}, "tests_of_stability_r2SCAN": {"columns": ["strain_percent", "lowest_phonon", "stiffness_of_the_softest_long_wave_GPa"], "rows": ["18.0 | 1.65 THz at q = (0.5, -0.5, 0) | 18.0"]}, "path_PBEsol_strain_percent_and_stress_GPa": "0.0 -0.01; 1.2 3.66; 3.0 8.41; 6.0 14.7; 9.0 19.2; 12.0 22.3; 15.0 24.4; 18.0 25.7; 21.0 26.0; 24.0 25.8; 27.0 25.2", "path_RPBE_strain_percent_and_stress_GPa": "0.0 0.0; 1.2 3.33; 3.0 7.64; 6.0 13.3; 9.0 17.3; 12.0 20.2; 15.0 22.0; 18.0 23.0; 21.0 23.2; 24.0 22.9; 27.0 22.3", "at_the_highest_stress_r2SCAN": {"space_group": "Fmmm (69)", "stresses_xx_yy_zz_yz_xz_xy_GPa_tension_positive": [9.03, 5.84, 27.6, 0.0, 0.0, 0.0], "bonds_in_the_cell_with_their_lengths_unstrained_and_here_ang": ["2 Ta–Al: 2.71 to 3.28", "2 Al–Al: 2.71 to 3.28", "8 Ta–Al: 2.86 to 3.01", "8 Al–Al: 2.86 to 3.01", "2 Ta–Al: 2.71 to 2.71", "2 Al–Al: 2.71 to 2.71"], "structure": {"cell_ang": [[4.248, -2.71, 0.0], [4.248, 2.71, 0.0], [-4.248, 0.0, 3.279]], "atoms_ang": ["Ta 0.000 0.000 0.000", "Al 4.248 0.000 0.000", "Al 2.124 -1.355 1.640", "Al 2.124 1.355 1.640"]}}, "run_times": ["r²SCAN relaxation of the crystal, in VASP (4 atoms): 631 s on 16 vCPUs (AMD EPYC).", "r²SCAN relaxations along the path, in VASP, 2 runs (4 atoms): 140 to 1,207 s each on 16 vCPUs (AMD EPYC).", "r²SCAN single point at the peak, and a trial of moments, in VASP (4 atoms): 478 s on 16 vCPUs (AMD EPYC).", "r²SCAN phonons and stiffness of the unstrained crystal, in VASP (32 atoms): 1,838 s on 32 vCPUs (Intel Xeon).", "r²SCAN phonons and stiffness of the strained crystal, in VASP (32 atoms): 5,886 s on 32 vCPUs (AMD EPYC).", "PBEsol relaxation of the crystal, in VASP (4 atoms): 64 s on 16 vCPUs (AMD EPYC).", "PBEsol relaxations along the path, in VASP (4 atoms): 623 s on 16 vCPUs (AMD EPYC).", "RPBE relaxation of the crystal, in VASP (4 atoms): 93 s on 16 vCPUs (AMD EPYC).", "RPBE relaxations along the path, in VASP (4 atoms): 975 s on 16 vCPUs (AMD EPYC)."]}